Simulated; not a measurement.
{"what": "One Ar atom of 25 eV hits a rearranged form of amorphous Si₃N₄ with NH₂ and NH, along the normal, as an ion from a plasma would", "aimed_at": "a point 0.1 Å from the middle of the widest gap between the top atoms", "series": "Other records change one of the energy, the projectile, the angle, the aim and the surface.", "method": "Born–Oppenheimer dynamics on r²SCAN forces from plane-wave PAW DFT in VASP, at a cutoff of 400 eV, with the PAW files Si_GW, N_GW_new, H_GW and Ar_GW, the Γ point, Gaussian smearing of 0.08 eV and no dipole correction. Our script moved the atoms by velocity Verlet, with a varying time step. The slab was relaxed in r²SCAN, to forces of 0.04 eV/Å, and starts at rest, with no thermal or zero-point motion. The Ar arrives as a neutral atom with 25 eV far from the surface, and stands for an ion that has been neutralised on its way in. The atoms at the slab's back are on weak springs, with friction and a mass of at least 16 daltons, so that they take up the shock as a deep solid would. Atoms over 6.1 Å to the side of the first contact have a weaker friction, which takes up what would have spread sideways, unless the projectile has touched them or they're off their sites. Spin-polarised states are tried as atoms come loose. They're also tried every 70 steps while a bond is broken. If a trial's state is lower, and the atom or group that gains the moment is loose, that gets the difference back as motion, having been pulled back by too high a state. Otherwise the difference is lost. Whatever comes clear of the slab is taken out of the cell, and its energy is corrected for the rest of its way by calculating it and the slab apart. The run ends 60 fs after the last atom had 1 eV or was on its way out, or at a limit of time or steps. It goes on for up to 510 fs after the hardest collision while a halogen, or a projectile heavier than He, is driven in and most of the energy is potential, since it may then rebound. If a bond has changed, an atom other than H is over 2 Å from its place, or the slab has gained or lost an atom, it's then relaxed with its back held, which is a sudden quench.", "surface": "The slab was cut from a glass that learned NEP potentials quenched from the melt, and that r²SCAN+rVV10 relaxed to zero stress. Its lower part is held, and the cut bonds there are capped with H. The learned PET-MAD-S 1.6 annealed both the glass and the slab's top, and r²SCAN+rVV10 then chose among several forms. This is one patch of 1.2 nm² of one glass, whose sites differ from each other and from other patches'. Its top has tetrahedra that share an edge, which may be unusually reactive. All that, and any count in its name, describes the surface as it was first made. A further search with nothing added, on learned potentials and then in DFT, found a rearranged form, which is the start here. Its energy against the first, in eV a cell, is -0.89 in r²SCAN+rVV10, -1.07 in RPBE and -0.80 in rev-vdW-DF2. Back bonds broken: 3 Si–N. New ones: 2 Si–N. It has 2 more NH and 1 fewer NH₂. Pairs of tetrahedra that share an edge, which may be unusually reactive: 6, against 5 at first. A real surface needn't have this form. For this impact it was repeated sideways, to 2 times the area. The cell is Si₆₂N₉₂H₅₆, over 233 Å², and 10.2 Å thick. Here only 54 atoms count as its back, and the rest are free.", "known_errors": "This is one trajectory, and no yield or mean. The first collision changes smoothly with the aim and the energy, but what leaves and what damage stays can change wholly with a shift of a few tenths of an Å, as a real surface's vibrations would bring. The surface is undamaged, where one under a plasma is soon disordered. The electrons stay in their ground state, so an ion's neutralisation energy and any heating of the electrons are left out. Along the part of its path that lies no more than 1 Å outside the slab, Lindhard and Scharff's formula puts the projectile's loss to them at 2.5 eV (10% of its energy), which is only a rough guide for so slow an atom, and ignores the slab's gap, which should lessen it. The usual cells' sizes and frictions were tested with the learned potential NEP89 and a ZBL repulsion, on 780 impacts of Ar at 25 to 75 eV on 13 surfaces, against cells of about 800 to 1,500 atoms, which for the amorphous ones were wider but no deeper. The projectile's fate was the same in 97%, and the energy that it kept differed by a mean 0.4% of the impact's. Where either cell lost an atom off its top, both lost as many in about 70%. The counts of broken bonds differed by 28% of their mean. This sort of impact hasn't been checked against measurements.", "doubts": ["Some of these results are doubtful; see the notes after them."], "depths": "Depths count down from the host's top, which is the highest atom of its own elements in the slab at rest, outside any loose molecule, and are negative above that. Bonds are judged by distance.", "first_atoms_near_the_line_of_flight_in_r²SCAN": [{"atom": "H", "depth_Å": 2.11, "off_the_line_by_Å": 1.87, "bonded_to": "1 N", "its_shortest_bond_Å": 1.02, "Bader_charge_e": 0.48}, {"atom": "N", "depth_Å": 3.13, "off_the_line_by_Å": 0.54, "bonded_to": "2 Si and 1 H", "its_shortest_bond_Å": 1.03, "Bader_charge_e": -2.04}, {"atom": "Si", "depth_Å": 3.14, "off_the_line_by_Å": 1.71, "bonded_to": "4 N", "its_shortest_bond_Å": 1.68, "Bader_charge_e": 3.08}, {"atom": "H", "depth_Å": 3.8, "off_the_line_by_Å": 0.4, "bonded_to": "1 N", "its_shortest_bond_Å": 1.03, "Bader_charge_e": 0.49}], "outcome_in_r²SCAN": "The Ar is reflected, and keeps 3.64 eV (14.6% of its energy). Nothing else leaves within 379 fs. No bond is left broken or new.", "the_trajectory_in_r²SCAN": {"fs": 379, "steps": 400, "the_projectile's_greatest_depth_Å": 3.58, "its_closest_approaches_Å": {"H": 1.84, "N": 1.72, "Si": 2.06}, "what_came_clear": [{"what": "Ar", "through": "the top", "clear_after_fs": 304, "kinetic_energy_far_away_eV": 3.64, "degrees_from_the_normal": 33, "turned_by_degrees": 147, "cost_of_the_rest_of_its_way_when_taken_out_eV": 0.01}], "greatest_kinetic_energy_of_one_of_the_slab's_atoms_eV": {"Si": {"in_the_trajectory": 1.03, "from_a_head-on_collision_of_two_free_atoms": 24.24}, "N": {"in_the_trajectory": 8.56, "from_a_head-on_collision_of_two_free_atoms": 19.22}, "H": {"in_the_trajectory": 1.45, "from_a_head-on_collision_of_two_free_atoms": 2.4}}, "where_the_energy_is_at_the_end_eV": {"the_motion_of_all_that_left": 3.64, "the_motion_of_all_that_stayed": 4.49, "potential_energy": 5.73, "taken_up_by_friction": 12.81, "lost_by_the_total's_error": -1.66}, "some_steps": {"columns": ["fs", "the projectile's depth, Å", "its kinetic energy, eV", "its nearest atom, Å", "the slab's kinetic energy, eV", "the potential energy, eV"], "rows": [[1.2, -0.6, 25.04, "H 3.29", 0.0, -0.04], [7.1, 0.05, 25.0, "H 2.78", 0.0, 0.02], [13.0, 0.7, 24.32, "H 2.34", 0.01, 0.69], [19.2, 1.34, 20.23, "N 1.94", 0.39, 4.39], [24.8, 1.84, 11.82, "N 1.72", 3.93, 9.31], [27.8, 2.04, 8.1, "N 1.79", 7.17, 9.77], [40.5, 2.6, 3.54, "Si 2.13", 9.41, 12.09], [56.4, 3.07, 2.53, "H 2.44", 5.84, 16.59], [134.4, 2.94, 3.46, "H 2.11", 7.11, 11.62], [194.3, 1.44, 3.52, "H 2.41", 7.22, 9.2], [239.2, 0.05, 3.46, "H 2.63", 6.57, 7.95], [298.7, -2.01, 3.65, "H 3.26", 5.72, 6.44], [338.8, null, null, null, 4.95, 6.3]]}}, "the_hardest_collision": {"about": "The step with the greatest force on the projectile, before anything had left. Its potential energy counts from the slab at rest and the projectile far away, and is a single point in each method on r²SCAN's structures.", "fs": 24.8, "depth_Å": 1.84, "nearest_atom": "N", "distance_Å": 1.72, "r²SCAN_force_eV_per_Å": 21.5, "the_projectile's_kinetic_energy_eV": 11.82, "potential_energy_eV": {"r²SCAN": 9.3, "r²SCAN+rVV10": 9.12, "PBEsol": 8.7, "RPBE": 9.81, "HSE06": 9.32}, "the_methods'_spread": "1.11 eV, which is 4% of the impact's energy"}, "starting_structure": {"about": "36 atoms at and beneath the first contact, relaxed in r²SCAN. All places are in Cartesian Å, with x and y from the aim, and z from the host's top. The line of flight crosses x = y = 0 at z = -1.51.", "cell": [[-10.136, 10.854, 0.0], [-11.321, -10.854, 0.0], [0.0, 0.0, 24.2]], "r²SCAN_gap_on_these_k-points_eV": 4.22, "atoms": ["H 3.44 -2.28 0.73", "H -3.59 0.36 0.19", "H 4.00 -0.88 0.02", "N 3.29 -1.60 0.00", "H -4.24 1.83 -0.24", "N -4.16 0.85 -0.50", "H 0.77 -3.60 -1.05", "H 3.23 1.66 -1.36", "N 1.71 -3.55 -1.40", "Si 2.77 -2.14 -1.51", "N 3.82 2.35 -1.81", "N -2.67 -0.91 -2.03", "H 1.87 -0.01 -2.11", "Si -3.69 0.53 -2.12", "N 2.45 -0.75 -2.50", "Si -3.37 -2.42 -2.51", "H 0.56 -2.17 -2.60", "N 3.63 -3.06 -2.66", "N -0.40 -2.44 -2.77", "N -2.75 1.85 -2.81", "H 0.31 3.07 -3.08", "N -0.41 0.34 -3.13", "Si -1.35 -1.05 -3.14", "N -2.47 -3.74 -3.31", "Si -1.35 1.60 -3.79", "H 0.35 0.18 -3.80", "Si -0.82 -3.76 -3.83", "N -0.28 2.88 -3.88", "Si 2.82 -0.45 -4.17", "N 3.18 1.28 -4.32", "N -2.24 -1.17 -4.62", "N 1.48 -0.97 -5.14", "Si 1.15 -2.67 -5.36", "N -0.51 -3.02 -5.42", "N -1.92 1.42 -5.43", "Si -2.73 -0.05 -5.82"]}, "notes_on_the_results": {"doubts": ["The total energy rose by up to 1.68 eV (7% of the impact's energy).", "The run reached its limit of steps at 379 fs, so more might yet have happened."]}, "run_times": ["r²SCAN relaxation in VASP (210 atoms): 3,428 s on 32 vCPUs (Intel Xeon).", "single points of a free atom or molecule in VASP, in several spin states (r²SCAN) (1 atoms): 32 s on 16 vCPUs (AMD EPYC).", "a leg of a r²SCAN trajectory in VASP, 5 runs (211 atoms): 3,103 to 7,332 s each on 32 vCPUs (AMD EPYC).", "single points in VASP (r²SCAN, r²SCAN+rVV10, PBEsol, RPBE), 2 runs (210 to 211 atoms): 390 to 425 s each on 32 vCPUs (AMD EPYC, Intel Xeon).", "single points of a free atom or molecule in VASP, in several spin states (r²SCAN, r²SCAN+rVV10, PBEsol, RPBE) (1 atoms): 54 s on 16 vCPUs (AMD EPYC).", "r²SCAN single point in VASP, with Bader's charges by critic2 (210 atoms): 296 s on 32 vCPUs (AMD EPYC).", "single points in VASP (r²SCAN, HSE06), 2 runs (210 to 211 atoms): 1,549 to 1,857 s each on 32 vCPUs (AMD EPYC, Intel Xeon).", "single points of a free atom or molecule in VASP, in several spin states (r²SCAN, HSE06) (1 atoms): 52 s on 16 vCPUs (AMD EPYC)."]}